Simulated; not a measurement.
{"material": "I4/mcm CuAl₂(110) on P3₂21 SiO₂(01-11)", "family": "metals on semiconductors and insulators", "design": {"substrate": "SiO2", "film": "CuAl2", "fit": 1}, "method": "One abrupt interface between two stoichiometric slabs in vacuum, at 0 K, with the film strained to the substrate. Indices are on the axes of each space group's standard setting. Each crystal was relaxed beforehand in r²SCAN+rVV10 in VASP. The learned potential PET-MAD ranked its faces and endings, and with D3 chose the arrangement, and but for magnetic metals and some other magnets set the film's thinning and inner displacements and each slab's far face, which DFT holds as they are. r²SCAN+rVV10 in our DFT code (PAW, 480 eV, dipole correction) relaxed up to 6 Å on each side of the interface, and the same atoms of each slab alone, for up to three pairs of endings. The values are those of the pair with the highest work of separation less the cost of its two cuts, which is the potential's less what the bare slabs gain in DFT. Band edges are those of the unstrained bulk crystals in HSE06, plus any spin–orbit shift from r²SCAN in VASP, lined up by the atoms' potentials in each slab's middle, and followed to the interface along any field there.", "check_against_measurements": {"summary": "The barriers were compared with published measurements on 249 pairs, whatever face was measured and with a pair's two barriers related by its measured gap, and were 0.45 eV off for electrons and 0.53 for holes (root mean square), with the largest misses on wide gaps. Their differences between two substrates under one metal beat predicting none, though for electrons only narrowly without the gaps of over 5 eV, but those between two metals on one substrate didn't: they were 0.44 eV off against 0.38, though 70% of those measured at 0.2 eV or more had the right sign. The works were compared with those of 62 pairs, mostly from liquid drops on ceramics or glass and then raised by 28% (the median by which the solid metals' calculated surface energies exceed their liquids' measured surface tensions), and were 0.76 J/m² too high on average, most of all on nitrides, SiC and diamond, and their differences were worse than predicting none (1.04 against 0.54 J/m²). The dipole is unchecked. Where two metals' barriers were calculated to differ by 0.65 eV or more, the measured difference was typically a third of that, so a ranking of metals is the calculation's, and may not hold in real contacts. The 25 electron barriers that were calculated at 0.6 eV or less, with 1.5 eV or more for holes, were 0.5 eV too low on average. About a fifth of the library was added after this comparison: most of its magnets, ordered alloys and semimetals, every crystal of over 24 atoms, and those with Pr, Nd or a noble gas. Eleven electron barriers with those metals, seven of them Cr's, were then 0.77 eV off, or 0.43 without Cr on BN, which was 2.2 eV too low. Three more were stopped unfinished.", "properties": {"electron barrier": {"bar": "missed, with an error in a change of substrate of 0.63 eV, against a bar of 0.40 and 1.31 for predicting no change", "least_change_taken_as_resolved": "0.65 eV"}, "hole barrier": {"bar": "missed, with an error in a change of substrate of 0.80 eV, against a bar of 0.40 and 1.71 for predicting no change", "least_change_taken_as_resolved": "0.8 eV"}}, "failed": {"a barrier's change between two metals on one substrate": "an error of 0.44 eV, against a bar of 0.40 and 0.38 for predicting no change", "work of separation": "an error in a change of 1.04 J/m², against a bar of 0.45 and 0.54 for predicting no change"}}, "known_limit": "Against measurements of liquid metals on crystals with a gap, this method's works of separation did worse than predicting no change. They are those of ideal, clean faces, and can be many times the measured ones, above all on diamond, SiC and nitrides.", "warnings": ["Nothing tests how far the two crystals would react in time, or whether this interface could be grown. Other faces, endings or oxygen contents can give very different values."], "caution": "Some of these results are doubtful; see the notes after them.", "substrate": {"formula": "SiO2", "space_group": "P3_221", "lattice_lengths_A": [4.874, 4.874, 5.383], "face": "(01-11)", "cells_in_the_ending": 1, "outer_planes_before_relaxing": "O, SiO at 0.9 Å, SiO₂ at 1.3 Å, SiO at 1.7 Å", "on_the_relaxed_bare_face": "each element's outermost atom lies at a depth of 0.0 Å for O and 0.9 Å for Si", "hse06_gap_eV": 7.86, "r2scan_rvv10_gap_without_spin_orbit_coupling_eV": 6.59, "spin_orbit_coupling_included": false, "bare_ionisation_energy_eV": 9.2, "bare_electron_affinity_eV": 1.34}, "film": {"formula": "CuAl2", "space_group": "I4/mcm", "lattice_lengths_A": [5.99, 5.99, 4.791], "face": "(110)", "cells_in_the_ending": 1, "outer_planes_before_relaxing": "Al₂, Al at 1.3 Å, Cu₂ at 2.1 Å, Al at 2.9 Å", "on_the_relaxed_bare_face": "each element's outermost atom lies at a depth of 0.0 Å for Al and 2.1 Å for Cu", "note": "The lattice lengths are the unstrained crystal's, and the bare levels the strained film's.", "bare_work_function_eV": 4.52}, "fit": "5 cells of CuAl₂(110) on 3 of SiO₂(01-11), with [1-11] along [2-1-10], in 100.0 Å² and 252 atoms; the film is strained by +0.5% and −2.0% in the plane and +0.6% along its normal", "values": {"electron_barrier_eV": 3.02, "hole_barrier_eV": 4.85, "work_of_separation_J_per_m2": 1.13, "shortest_distance_across_A": 1.88, "interface_dipole_eV": 0.16}, "standard_errors": {"electron_barrier_eV": 0.11, "hole_barrier_eV": 0.11, "interface_dipole_eV": 0.11}, "definitions": {"electron_barrier_eV": "The substrate's conduction edge less the Fermi level.", "hole_barrier_eV": "The Fermi level less the substrate's valence edge.", "work_of_separation_J_per_m2": "The energy to part the interface into two relaxed slabs, with the film still strained.", "shortest_distance_across_A": "The shortest distance between an atom of the substrate and one of the film.", "interface_dipole_eV": "How far joining raises the film's levels against the substrate's, from where a common vacuum level puts them.", "standard_errors": "Rough allowances for tied endings, a field in a slab, charge in r²SCAN's bands or a semimetal's gap on the k-mesh. They aren't statistical, and leave out the method's own error."}, "search": ["the learned potential PET-MAD, with D3's dispersion, relaxed 32 placings of 2 pairs of endings, and has a work of separation of 1.98 J/m² for this one", "SiO₂ ends, before relaxing and in one cell of its face, in O, SiO at 0.9 Å, SiO₂ at 1.3 Å, SiO at 1.7 Å", "CuAl₂ ends, before relaxing and in one cell of its face, in Al₂, Al at 1.3 Å, Cu₂ at 2.1 Å, Al at 2.9 Å"], "other_endings": ["in the same DFT with CuAl₂ ending in Al, Cu₂ at 0.8 Å, Al at 1.5 Å, Al₂ at 2.9 Å, which ranks 0.10 J/m² behind: electron barrier 3.56 eV, hole barrier 4.30 eV, dipole −0.41 eV and work of separation 1.03 J/m², with a bare work function of 4.49 eV for CuAl₂ and Al–O nearest across (its joined cell's furthest atom, of O, moved 0.75 Å; less sure, for a field in a slab, states deep in a bare slab's gap and a rearranged bare slab)"], "bonding": "shortest distance across 1.88 Å (Al–O, the film's atom first); contacts within 1.17 times their covalent radii and 0.7 Å of both atoms' shortest: Al–O 6.0 per nm² at 1.88–1.96 Å, Al–Si 3.0 per nm² at 2.44–2.49 Å", "structure": {"cell_A": [[4.874, 0.0, 0.0], [-2.437, 20.521, 0.0], [0.0, 0.0, 44.8]], "symbols": "O Si O O Si O O Si O O Si O O Si O O Si O O Si O O Si O O Si O O Si O O Si O O Si O O Si O O Si O O Si O O Si O O Si O O Si O O Si O O Si O O Si O O Si O O Si O O Si O O Si O O Si O O Si O O Si O O Si O O Si O O Si O O Si O O Si O O Si O O Si O O Si O O Si O O Si O O Si O O Si O O Si O O Si O O Si O O Si O O Si O O Si O O Si O O Si O O Si O O Si O O Si O O Si O O Si O O Si O Al Cu Cu Al Al Al Al Cu Cu Al Al Al Al Cu Cu Al Al Al Al Cu Cu Al Al Al Al Cu Cu Al Al Al Al Cu Cu Al Al Al Al Cu Cu Al Al Al Al Cu Cu Al Al Al Al Cu Cu Al Al Al Al Cu Cu Al Al Al Al Cu Cu Al Al Al Al Cu Cu Al Al Al Al Cu Cu Al Al Al Al Cu Cu Al Al Al Al Cu Cu Al Al Al", "substrate_atoms": 162, "positions_from_the_learned_potential_A": [[-1.33, 19.16, 6.68], [-1.07, 14.24, 8.65], [1.81, 17.15, 7.48], [-0.11, 15.3, 7.95], [-2.14, 18.5, 7.8], [2.3, 14.67, 8.5], [1.65, 19.55, 8.59], [1.31, 15.95, 8.37], [-1.29, 17.99, 9.15], [1.1, 16.39, 9.93], [-1.28, 18.38, 10.69], [-0.72, 14.52, 10.6], [-0.29, 19.65, 10.97], [0.17, 15.92, 11.12], [2.18, 18.82, 11.32], [-0.86, 17.07, 11.55], [1.16, 20.01, 11.54], [1.11, 15.6, 12.38], [1.11, 20.33, 13.12], [1.13, 15.86, 13.97], [-0.76, 18.8, 14.12], [2.09, 17.13, 14.29], [0.17, 20.08, 14.41], [-0.35, 16.2, 14.52], [1.67, 14.53, 14.69], [-1.31, 17.46, 14.84], [1.11, 19.84, 15.7], [-1.33, 17.72, 16.44], [1.13, 20.1, 17.29], [1.67, 16.19, 17.44], [-0.35, 14.52, 17.61], [2.61, 17.48, 17.73], [-0.35, 20.44, 17.84], [1.67, 18.77, 18.02], [1.13, 14.86, 18.16], [-1.33, 17.23, 19.02], [1.11, 15.12, 19.76], [-1.26, 17.49, 20.61], [1.7, 20.4, 20.85], [-0.31, 18.74, 21.02], [0.22, 14.89, 21.07], [2.13, 17.79, 21.16], [-0.73, 16.16, 21.34], [1.19, 19.04, 21.54], [1.3, 14.78, 22.27], [1.28, 19.23, 23.17], [1.15, 14.98, 23.85], [-0.82, 17.88, 24.0], [2.08, 16.17, 24.43], [0.26, 19.02, 24.4], [-0.39, 15.27, 24.24], [-0.48, 20.43, 24.66], [-1.26, 16.52, 24.83], [0.95, 18.56, 25.86], [3.54, 5.48, 6.68], [3.81, 0.56, 8.65], [1.81, 3.47, 7.48], [-0.11, 1.62, 7.95], [2.73, 4.82, 7.8], [2.3, 0.99, 8.5], [1.65, 5.86, 8.59], [1.31, 2.27, 8.37], [3.58, 4.31, 9.15], [1.1, 2.71, 9.93], [3.59, 4.7, 10.69], [4.15, 0.84, 10.6], [-0.29, 5.97, 10.97], [0.17, 2.24, 11.12], [2.18, 5.14, 11.32], [4.02, 3.39, 11.55], [1.16, 6.33, 11.54], [1.11, 1.92, 12.38], [1.11, 6.65, 13.12], [1.13, 2.18, 13.97], [4.11, 5.11, 14.12], [2.09, 3.44, 14.29], [0.17, 6.4, 14.41], [4.53, 2.52, 14.52], [1.67, 0.85, 14.69], [3.57, 3.78, 14.84], [1.11, 6.16, 15.7], [3.54, 4.04, 16.44], [1.13, 6.42, 17.29], [1.67, 2.51, 17.44], [4.53, 0.84, 17.61], [2.61, 3.8, 17.73], [-0.35, 6.76, 17.84], [1.67, 5.08, 18.02], [1.13, 1.18, 18.16], [3.54, 3.55, 19.02], [1.11, 1.44, 19.76], [3.54, 3.8, 20.61], [1.58, 6.73, 20.69], [-0.39, 5.04, 21.03], [0.17, 1.19, 21.05], [2.06, 4.14, 21.17], [4.09, 2.46, 21.33], [1.11, 5.4, 21.48], [1.07, 0.98, 22.39], [1.17, 5.71, 23.1], [1.43, 1.25, 23.92], [-0.44, 4.16, 24.45], [2.56, 2.4, 23.98], [0.29, 5.59, 24.43], [0.13, 1.66, 24.87], [4.04, 6.75, 24.58], [3.76, 2.8, 25.02], [1.15, 5.84, 25.83], [1.11, 12.32, 6.68], [1.37, 7.4, 8.65], [-0.63, 10.31, 7.48], [2.32, 8.46, 7.95], [0.29, 11.66, 7.8], [-0.13, 7.83, 8.5], [-0.79, 12.7, 8.59], [3.75, 9.11, 8.37], [1.14, 11.15, 9.15], [3.54, 9.55, 9.93], [1.16, 11.54, 10.69], [1.71, 7.68, 10.6], [2.15, 12.81, 10.97], [2.61, 9.08, 11.12], [-0.26, 11.98, 11.32], [1.58, 10.23, 11.55], [-1.28, 13.17, 11.54], [3.54, 8.76, 12.38], [-1.33, 13.49, 13.12], [3.57, 9.02, 13.97], [1.67, 11.96, 14.12], [-0.35, 10.28, 14.29], [2.61, 13.24, 14.41], [2.09, 9.36, 14.52], [-0.76, 7.69, 14.69], [1.13, 10.62, 14.84], [-1.33, 13.0, 15.7], [1.11, 10.88, 16.44], [-1.31, 13.26, 17.29], [-0.76, 9.35, 17.44], [2.09, 7.68, 17.61], [0.17, 10.64, 17.73], [2.09, 13.6, 17.84], [-0.76, 11.92, 18.02], [3.57, 8.02, 18.16], [1.11, 10.39, 19.02], [3.54, 8.28, 19.76], [1.14, 10.66, 20.61], [-0.7, 13.57, 20.99], [2.12, 11.9, 20.99], [2.54, 8.0, 20.97], [-0.32, 10.97, 21.21], [1.67, 9.3, 21.32], [-1.29, 12.2, 21.59], [3.44, 7.64, 22.26], [-1.39, 12.33, 23.22], [3.4, 8.03, 23.81], [1.44, 10.94, 24.15], [-0.55, 9.33, 24.05], [2.39, 12.21, 24.4], [1.91, 8.34, 24.35], [1.54, 13.57, 24.55], [0.88, 9.55, 24.78], [3.01, 12.09, 25.93], [3.94, 6.04, 38.12], [0.28, 8.09, 37.64], [1.5, 6.04, 37.68], [2.72, 8.09, 36.93], [0.26, 6.68, 35.55], [2.74, 5.4, 35.55], [2.72, 8.09, 34.21], [1.5, 6.04, 33.44], [0.29, 8.09, 33.45], [3.94, 6.04, 32.66], [-0.97, 8.71, 31.34], [1.54, 7.44, 31.32], [3.89, 6.06, 30.02], [0.3, 8.06, 29.15], [1.46, 6.03, 29.19], [2.75, 8.07, 28.33], [-0.02, 6.52, 27.19], [2.53, 5.36, 27.02], [1.5, 1.93, 38.12], [2.72, 3.99, 37.64], [3.94, 1.94, 37.68], [0.28, 3.99, 36.93], [2.7, 2.58, 35.55], [0.3, 1.29, 35.55], [0.29, 3.98, 34.21], [3.94, 1.93, 33.44], [2.72, 3.99, 33.45], [1.5, 1.93, 32.66], [1.44, 4.63, 31.35], [3.96, 3.37, 31.35], [1.44, 1.96, 30.04], [2.68, 4.0, 29.22], [3.91, 1.97, 29.23], [0.26, 3.95, 28.47], [2.62, 2.58, 27.22], [0.31, 1.26, 27.01], [1.5, 18.35, 38.12], [-2.16, 20.41, 37.64], [-0.94, 18.35, 37.68], [0.28, 20.41, 36.93], [-2.18, 19.0, 35.55], [0.3, 17.71, 35.55], [0.29, 20.4, 34.21], [-0.93, 18.35, 33.44], [-2.15, 20.4, 33.45], [1.5, 18.35, 32.66], [3.83, 0.53, 31.35], [-0.97, 19.75, 31.3], [1.39, 18.4, 29.96], [-2.26, 20.42, 29.23], [-1.04, 18.39, 29.05], [2.61, 0.0, 28.5], [2.34, 19.12, 27.01], [-0.24, 17.46, 26.91], [-0.94, 14.25, 38.12], [0.28, 16.3, 37.64], [1.5, 14.25, 37.68], [2.72, 16.3, 36.93], [0.26, 14.89, 35.55], [2.74, 13.6, 35.55], [2.72, 16.3, 34.21], [1.5, 14.25, 33.44], [0.29, 16.3, 33.45], [-0.93, 14.25, 32.66], [-0.96, 16.96, 31.3], [1.53, 15.68, 31.33], [-0.86, 14.23, 30.0], [0.25, 16.33, 29.12], [1.55, 14.2, 29.29], [2.67, 16.26, 28.67], [0.35, 14.77, 27.21], [2.91, 13.58, 27.16], [1.5, 10.14, 38.12], [2.72, 12.2, 37.64], [-0.94, 10.14, 37.68], [0.28, 12.2, 36.93], [2.7, 10.79, 35.55], [0.3, 9.5, 35.55], [0.29, 12.19, 34.21], [-0.93, 10.14, 33.44], [2.72, 12.19, 33.45], [1.5, 10.14, 32.66], [1.51, 12.81, 31.36], [-0.84, 11.54, 31.36], [1.6, 10.07, 30.01], [2.81, 12.16, 29.25], [-0.84, 10.12, 29.25], [0.39, 12.15, 28.47], [2.81, 10.75, 27.2], [0.49, 9.5, 27.2]], "relaxed_positions_A": [[-1.33, 19.16, 6.68], [-1.07, 14.24, 8.65], [1.81, 17.15, 7.48], [-0.11, 15.3, 7.95], [-2.14, 18.5, 7.8], [2.3, 14.67, 8.5], [1.65, 19.55, 8.59], [1.31, 15.95, 8.37], [-1.29, 17.99, 9.15], [1.1, 16.39, 9.93], [-1.28, 18.38, 10.69], [-0.72, 14.52, 10.6], [-0.29, 19.65, 10.97], [0.17, 15.92, 11.12], [2.18, 18.82, 11.32], [-0.86, 17.07, 11.55], [1.16, 20.01, 11.54], [1.11, 15.6, 12.38], [1.11, 20.33, 13.12], [1.13, 15.86, 13.97], [-0.76, 18.8, 14.12], [2.09, 17.13, 14.29], [0.17, 20.08, 14.41], [-0.35, 16.2, 14.52], [1.67, 14.53, 14.69], [-1.31, 17.46, 14.84], [1.11, 19.84, 15.7], [-1.33, 17.72, 16.44], [1.13, 20.1, 17.29], [1.67, 16.19, 17.44], [-0.35, 14.52, 17.61], [2.61, 17.48, 17.73], [-0.35, 20.44, 17.84], [1.67, 18.77, 18.02], [1.13, 14.86, 18.16], [-1.33, 17.23, 19.02], [1.11, 15.12, 19.76], [-1.27, 17.49, 20.62], [1.71, 20.4, 20.83], [-0.3, 18.74, 20.99], [0.25, 14.9, 21.1], [2.12, 17.8, 21.15], [-0.74, 16.15, 21.32], [1.19, 19.05, 21.55], [1.35, 14.83, 22.27], [1.28, 19.24, 23.16], [1.2, 15.0, 23.87], [-0.79, 17.92, 23.97], [2.13, 16.18, 24.45], [0.26, 19.07, 24.41], [-0.35, 15.3, 24.2], [-0.47, 20.49, 24.62], [-1.19, 16.56, 24.85], [0.93, 18.61, 25.87], [3.54, 5.48, 6.68], [3.81, 0.56, 8.65], [1.81, 3.47, 7.48], [-0.11, 1.62, 7.95], [2.73, 4.82, 7.8], [2.3, 0.99, 8.5], [1.65, 5.86, 8.59], [1.31, 2.27, 8.37], [3.58, 4.31, 9.15], [1.1, 2.71, 9.93], [3.59, 4.7, 10.69], [4.15, 0.84, 10.6], [-0.29, 5.97, 10.97], [0.17, 2.24, 11.12], [2.18, 5.14, 11.32], [4.02, 3.39, 11.55], [1.16, 6.33, 11.54], [1.11, 1.92, 12.38], [1.11, 6.65, 13.12], [1.13, 2.18, 13.97], [4.11, 5.11, 14.12], [2.09, 3.44, 14.29], [0.17, 6.4, 14.41], [4.53, 2.52, 14.52], [1.67, 0.85, 14.69], [3.57, 3.78, 14.84], [1.11, 6.16, 15.7], [3.54, 4.04, 16.44], [1.13, 6.42, 17.29], [1.67, 2.51, 17.44], [4.53, 0.84, 17.61], [2.61, 3.8, 17.73], [-0.35, 6.76, 17.84], [1.67, 5.08, 18.02], [1.13, 1.18, 18.16], [3.54, 3.55, 19.02], [1.11, 1.44, 19.76], [3.55, 3.78, 20.63], [1.58, 6.71, 20.69], [-0.37, 5.03, 21.01], [0.2, 1.17, 21.06], [2.07, 4.13, 21.17], [4.11, 2.45, 21.33], [1.12, 5.39, 21.51], [1.2, 0.94, 22.29], [1.16, 5.68, 23.11], [1.38, 1.28, 23.86], [-0.47, 4.16, 24.49], [2.41, 2.52, 24.01], [0.3, 5.57, 24.48], [-0.06, 1.61, 24.5], [4.05, 6.75, 24.59], [3.72, 2.76, 24.98], [1.18, 5.83, 25.86], [1.11, 12.32, 6.68], [1.37, 7.4, 8.65], [-0.63, 10.31, 7.48], [2.32, 8.46, 7.95], [0.29, 11.66, 7.8], [-0.13, 7.83, 8.5], [-0.79, 12.7, 8.59], [3.75, 9.11, 8.37], [1.14, 11.15, 9.15], [3.54, 9.55, 9.93], [1.16, 11.54, 10.69], [1.71, 7.68, 10.6], [2.15, 12.81, 10.97], [2.61, 9.08, 11.12], [-0.26, 11.98, 11.32], [1.58, 10.23, 11.55], [-1.28, 13.17, 11.54], [3.54, 8.76, 12.38], [-1.33, 13.49, 13.12], [3.57, 9.02, 13.97], [1.67, 11.96, 14.12], [-0.35, 10.28, 14.29], [2.61, 13.24, 14.41], [2.09, 9.36, 14.52], [-0.76, 7.69, 14.69], [1.13, 10.62, 14.84], [-1.33, 13.0, 15.7], [1.11, 10.88, 16.44], [-1.31, 13.26, 17.29], [-0.76, 9.35, 17.44], [2.09, 7.68, 17.61], [0.17, 10.64, 17.73], [2.09, 13.6, 17.84], [-0.76, 11.92, 18.02], [3.57, 8.02, 18.16], [1.11, 10.39, 19.02], [3.54, 8.28, 19.76], [1.16, 10.66, 20.63], [-0.67, 13.56, 21.03], [2.15, 11.9, 20.97], [2.55, 7.98, 20.99], [-0.3, 10.98, 21.21], [1.68, 9.29, 21.31], [-1.28, 12.2, 21.63], [3.44, 7.61, 22.26], [-1.4, 12.29, 23.25], [3.41, 8.02, 23.82], [1.45, 10.91, 24.21], [-0.53, 9.32, 23.98], [2.39, 12.19, 24.45], [1.92, 8.33, 24.35], [1.55, 13.56, 24.5], [0.86, 9.51, 24.83], [3.0, 12.11, 25.98], [3.92, 6.05, 38.22], [0.26, 8.11, 37.75], [1.48, 6.06, 37.79], [2.7, 8.11, 37.04], [0.24, 6.7, 35.66], [2.72, 5.41, 35.66], [2.7, 8.1, 34.32], [1.48, 6.05, 33.55], [0.26, 8.1, 33.56], [3.92, 6.05, 32.77], [-0.98, 8.74, 31.43], [1.53, 7.46, 31.42], [3.89, 6.07, 30.11], [0.29, 8.09, 29.24], [1.46, 6.05, 29.26], [2.73, 8.1, 28.41], [0.02, 6.57, 27.24], [2.57, 5.37, 27.09], [1.48, 1.95, 38.22], [2.7, 4.0, 37.75], [3.92, 1.95, 37.79], [0.26, 4.0, 37.04], [2.68, 2.59, 35.66], [0.28, 1.31, 35.66], [0.27, 4.0, 34.32], [3.92, 1.95, 33.55], [2.7, 4.0, 33.56], [1.48, 1.95, 32.77], [1.41, 4.66, 31.43], [3.93, 3.37, 31.45], [1.42, 1.97, 30.13], [2.65, 4.01, 29.29], [3.88, 1.98, 29.35], [0.22, 3.99, 28.59], [2.66, 2.58, 27.23], [0.31, 1.28, 27.29], [1.48, 18.37, 38.22], [-2.18, 20.42, 37.75], [-0.96, 18.37, 37.79], [0.26, 20.42, 37.04], [-2.2, 19.01, 35.66], [0.28, 17.72, 35.66], [0.27, 20.42, 34.32], [-0.95, 18.37, 33.55], [-2.17, 20.42, 33.56], [1.48, 18.37, 32.77], [3.82, 0.53, 31.47], [-0.97, 19.75, 31.42], [1.39, 18.38, 30.04], [-2.27, 20.42, 29.39], [-1.07, 18.39, 29.08], [2.6, 0.0, 28.6], [2.35, 19.2, 27.03], [-0.27, 17.49, 26.93], [-0.96, 14.26, 38.22], [0.26, 16.32, 37.75], [1.48, 14.26, 37.79], [2.7, 16.32, 37.04], [0.24, 14.91, 35.66], [2.72, 13.62, 35.66], [2.7, 16.31, 34.32], [1.48, 14.26, 33.55], [0.26, 16.31, 33.56], [-0.95, 14.26, 32.77], [-0.98, 16.98, 31.38], [1.52, 15.7, 31.44], [-0.9, 14.25, 30.1], [0.23, 16.34, 29.18], [1.52, 14.22, 29.44], [2.64, 16.24, 28.65], [0.33, 14.77, 27.3], [2.87, 13.59, 27.22], [1.48, 10.16, 38.22], [2.7, 12.21, 37.75], [-0.96, 10.16, 37.79], [0.26, 12.21, 37.04], [2.68, 10.8, 35.66], [0.28, 9.52, 35.66], [0.27, 12.21, 34.32], [-0.95, 10.16, 33.55], [2.7, 12.21, 33.56], [1.48, 10.16, 32.77], [1.48, 12.83, 31.47], [-0.87, 11.56, 31.46], [1.58, 10.11, 30.09], [2.79, 12.2, 29.33], [-0.86, 10.15, 29.32], [0.38, 12.17, 28.54], [2.76, 10.78, 27.28], [0.43, 9.52, 27.23]], "largest_force_eV_per_A": 0.042}, "notes_on_the_results": {"warnings": ["The slab of SiO₂ carries a field, by which its levels are put 0.70 eV higher at the interface than in its middle. The values are less sure for that.", "Alone, the slab of SiO₂ has states deep in its gap, as a face that isn't fully reconstructed does. Its bare levels, the dipole and the work may therefore be far from a real surface's, and so may the line-up where the crystals hardly bond.", "Alone, the slab of SiO₂ has rearranged, moving an atom of O by 1.9 Å. Its bare levels are that slab's, and the work is measured against it."]}, "run_times": ["structure search with the learned potential PET-MAD and D3 (252 atoms): 970 s on 16 vCPUs (AMD EPYC).", "r²SCAN+rVV10 potentials and edges of a bulk crystal in our DFT code (9 atoms): 8 s on 16 vCPUs (AMD EPYC).", "HSE06 band edges of a bulk crystal in our DFT code (9 atoms): 16 s on 16 vCPUs (AMD EPYC).", "r²SCAN+rVV10 relaxation of a slab in our DFT code, 5 runs (90 to 252 atoms): 105 to 2,143 s each on 16 vCPUs (AMD EPYC).", "r²SCAN+rVV10 single point of a slab in our DFT code, 2 runs (252 atoms): 252 to 395 s each on 60 vCPUs (AMD EPYC).", "r²SCAN+rVV10 single point of a slab in our DFT code, 3 runs (90 to 162 atoms): 96 to 200 s each on 16 vCPUs (AMD EPYC)."]}